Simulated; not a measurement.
{"formula": "Cs2AtBr7", "space_group": "I4/mmm", "property": "band gap", "method": {"name": "HSE06, without phonons or spin–orbit coupling, but for the values that name the coupling", "program": "dft", "known_error": "We have no test against measurement on compounds of Po or At, and in our tests on 56 of Tl, Pb or Bi, HSE06 without spin–orbit coupling missed the measured gap by 0.5 eV on average, and was usually too wide."}, "notes": ["The change that spin–orbit coupling makes to the gap is from HSE06 made self-consistent with it.", "In our tests on 16 gaps under 4 eV, HSE06 with the coupling was 0.2 eV narrower than measured on average, and it can be 1 eV narrower in an ionic crystal.", "Coordinates of k are in the reciprocal axes of the conventional cell.", "The remaining notes are on the crystal's structure and ground state.", "Nearly all the compounds of At from which the hull is built are copies of like elements' compounds, so a missing competing phase is likelier than usual.", "Spin–orbit coupling, left out unless a result names it, is strong in At. In our r²SCAN tests it raised four astatides' formation energies by 0.2 eV per At atom, lowered KAtF₄'s by as much, and narrowed the astatides' gaps by up to 0.9 eV."], "values": {"band_gap_eV": 2.25, "gap_type": "direct", "valence_top_at": "zone-boundary point k = (0.5, 0, 0.5)", "conduction_bottom_at": "zone-boundary point k = (0.5, 0, 0.5)", "least_direct_gap_eV": 2.25, "band_gap_with_spin_orbit_eV": 1.92, "gap_type_with_spin_orbit": "indirect", "least_direct_gap_with_spin_orbit_eV": 2.07}, "structure": {"cell": {"a": 8.404, "c": 11.776}, "sites": [["Cs", "4d", 0, 0.5, 0.25], ["At", "2a", 0, 0, 0], ["Br", "2b", 0, 0, 0.5], ["Br", "4e", 0, 0, 0.2823], ["Br", "8h", 0.2311, 0.2311, 0]], "relaxed_in": "r²SCAN+rVV10", "starting_structure": "a guess, made by putting other elements into another crystal's structure, with its cell estimated from like compounds, by learned potentials and a fit to DFT's volumes"}, "ground_state": {"method": "r²SCAN+rVV10", "program": "dft", "energy_above_hull_meV_per_atom": 63, "band_gap_eV": 1.78, "band_gap_with_spin_orbit_eV": 1.48, "magnetic_order": "none"}, "run_times": {"this_property": ["HSE06 single point with band energies, 2 runs (10 atoms, bands at 2 k-points): 21 s (3×3×3 k-mesh) and 22 s (2×2×2 k-mesh) on 16 vCPUs (Intel Xeon).", "HSE06+SOC single point with band energies (10 atoms, 2×2×2 k-mesh, bands at 2 k-points): 4.4 min on 16 vCPUs (Intel Xeon).", "Together these used 82 vCPU-minutes."]}}